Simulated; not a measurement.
{"material": "P6₃/mmc Ti₂AlN(0001) on Pmc2₁ AlInN₂(100) [wurtzite (11-20)]", "family": "metals on semiconductors and insulators", "design": {"substrate": "AlInN2", "film": "Ti2AlN", "fit": 1}, "method": "One abrupt interface between two stoichiometric slabs in vacuum, at 0 K, with the film strained to the substrate. Indices are on the axes of each space group's standard setting. Each crystal was relaxed beforehand in r²SCAN+rVV10 in VASP. The learned potential PET-MAD ranked its faces and endings, and with D3 chose the arrangement, and but for magnetic metals and some other magnets set the film's thinning and inner displacements and each slab's far face, which DFT holds as they are. r²SCAN+rVV10 in our DFT code (PAW, 480 eV, dipole correction) relaxed up to 6 Å on each side of the interface, and the same atoms of each slab alone, for up to three pairs of endings. The values are those of the pair with the highest work of separation less the cost of its two cuts, which is the potential's less what the bare slabs gain in DFT. Band edges are those of the unstrained bulk crystals in HSE06, plus any spin–orbit shift from r²SCAN in VASP, lined up by the atoms' potentials in each slab's middle, and followed to the interface along any field there.", "check_against_measurements": {"summary": "The barriers were compared with published measurements on 249 pairs, whatever face was measured and with a pair's two barriers related by its measured gap, and were 0.45 eV off for electrons and 0.53 for holes (root mean square), with the largest misses on wide gaps. Their differences between two substrates under one metal beat predicting none, though for electrons only narrowly without the gaps of over 5 eV, but those between two metals on one substrate didn't: they were 0.44 eV off against 0.38, though 70% of those measured at 0.2 eV or more had the right sign. The works were compared with those of 62 pairs, mostly from liquid drops on ceramics or glass and then raised by 28% (the median by which the solid metals' calculated surface energies exceed their liquids' measured surface tensions), and were 0.76 J/m² too high on average, most of all on nitrides, SiC and diamond, and their differences were worse than predicting none (1.04 against 0.54 J/m²). The dipole is unchecked. Where two metals' barriers were calculated to differ by 0.65 eV or more, the measured difference was typically a third of that, so a ranking of metals is the calculation's, and may not hold in real contacts. The 25 electron barriers that were calculated at 0.6 eV or less, with 1.5 eV or more for holes, were 0.5 eV too low on average. About a fifth of the library was added after this comparison: most of its magnets, ordered alloys and semimetals, every crystal of over 24 atoms, and those with Pr, Nd or a noble gas. Eleven electron barriers with those metals, seven of them Cr's, were then 0.77 eV off, or 0.43 without Cr on BN, which was 2.2 eV too low. Three more were stopped unfinished.", "properties": {"electron barrier": {"bar": "missed, with an error in a change of substrate of 0.63 eV, against a bar of 0.40 and 1.31 for predicting no change", "least_change_taken_as_resolved": "0.65 eV"}, "hole barrier": {"bar": "missed, with an error in a change of substrate of 0.80 eV, against a bar of 0.40 and 1.71 for predicting no change", "least_change_taken_as_resolved": "0.8 eV"}}, "failed": {"a barrier's change between two metals on one substrate": "an error of 0.44 eV, against a bar of 0.40 and 0.38 for predicting no change", "work of separation": "an error in a change of 1.04 J/m², against a bar of 0.45 and 0.54 for predicting no change"}}, "known_limit": "Against measurements of liquid metals on crystals with a gap, this method's works of separation did worse than predicting no change. They are those of ideal, clean faces, and can be many times the measured ones, above all on diamond, SiC and nitrides.", "warnings": ["Under this face, AlInN₂'s ordered cell has planes with unlike shares of In and Al, where a random alloy's are alike. So its bare levels and the values belong to this ordering and ending, and needn't be the alloy's.", "AlInN₂ is a small ordered cell, which stands for a crystal whose mixed atoms are usually disordered. Its gap and band edges may differ from a random one's by a few tenths of an eV.", "Nothing tests how far the two crystals would react in time, or whether this interface could be grown. Other faces, endings or oxygen contents can give very different values."], "caution": "Some of these results are doubtful; see the notes after them.", "substrate": {"formula": "AlInN2", "space_group": "Pmc2_1", "lattice_lengths_A": [3.288, 5.762, 5.368], "face": "(100)", "cells_in_the_ending": 1, "outer_planes_before_relaxing": "In₂N₂, Al₂N₂ at 1.6 Å", "on_the_relaxed_bare_face": "each element's outermost atom lies at a depth of 0.0 Å for N, 0.0 Å for In and 1.6 Å for Al", "hse06_gap_eV": 2.51, "r2scan_rvv10_gap_without_spin_orbit_coupling_eV": 1.75, "spin_orbit_coupling_included": true, "bare_ionisation_energy_eV": 5.71, "bare_electron_affinity_eV": 3.2}, "film": {"formula": "Ti2AlN", "space_group": "P6_3/mmc", "lattice_lengths_A": [2.975, 2.975, 13.605], "face": "(0001)", "cells_in_the_ending": 1, "outer_planes_before_relaxing": "Ti, N at 1.2 Å, Ti at 2.3 Å", "on_the_relaxed_bare_face": "each element's outermost atom lies at a depth of 0.0 Å for Ti, 1.1 Å for N and 4.5 Å for Al", "note": "The lattice lengths are the unstrained crystal's, and the bare levels the strained film's.", "bare_work_function_eV": 4.89}, "fit": "4 cells of Ti₂AlN(0001) on 1 of AlInN₂(100), with [1-100] along [001], in 30.9 Å² and 80 atoms; the film is strained by +4.2% and −3.2% in the plane and −0.2% along its normal", "values": {"electron_barrier_eV": 0.22, "hole_barrier_eV": 2.3, "work_of_separation_J_per_m2": 4.06, "shortest_distance_across_A": 1.89, "interface_dipole_eV": 1.47}, "standard_errors": {"work_of_separation_J_per_m2": 0.19, "electron_barrier_eV": 0.31, "hole_barrier_eV": 0.31, "interface_dipole_eV": 0.36, "shortest_distance_across_A": 0.18}, "definitions": {"electron_barrier_eV": "The substrate's conduction edge less the Fermi level.", "hole_barrier_eV": "The Fermi level less the substrate's valence edge.", "work_of_separation_J_per_m2": "The energy to part the interface into two relaxed slabs, with the film still strained.", "shortest_distance_across_A": "The shortest distance between an atom of the substrate and one of the film.", "interface_dipole_eV": "How far joining raises the film's levels against the substrate's, from where a common vacuum level puts them.", "standard_errors": "Rough allowances for tied endings, a field in a slab, charge in r²SCAN's bands or a semimetal's gap on the k-mesh. They aren't statistical, and leave out the method's own error."}, "search": ["the learned potential PET-MAD, with D3's dispersion, relaxed 64 placings of 4 pairs of endings, and has a work of separation of 4.25 J/m² for this one", "AlInN₂ ends, before relaxing and in one cell of its face, in In₂N₂, Al₂N₂ at 1.6 Å", "Ti₂AlN ends, before relaxing and in one cell of its face, in Ti, N at 1.2 Å, Ti at 2.3 Å", "AlInN₂'s indices are on its ordered cell's axes, and its (100) is the (11-20) face of its parent wurtzite"], "other_endings": ["in the same DFT with AlInN₂ ending in Al₂N₂, In₂N₂ at 1.6 Å, which ranks 0.38 J/m² behind: electron barrier −0.26 eV, hole barrier 2.78 eV, dipole +0.87 eV and work of separation 3.67 J/m², with a bare ionisation energy of 6.79 eV for AlInN₂ and Ti–N nearest across (its joined cell's furthest atom, of N, moved 0.33 Å; less sure, for charge in r²SCAN's own bands and a negative barrier)", "another pair of endings ties with the first, in this ranking or in the potential's alone, so its values could have come first"], "bonding": "shortest distance across 1.89 Å (Ti–N, the film's atom first); contacts within 1.17 times their covalent radii and 0.7 Å of both atoms' shortest: Ti–N 12.9 per nm² at 1.89–2.04 Å", "structure": {"cell_A": [[5.368, 0.0, 0.0], [0.0, 5.762, 0.0], [0.0, 0.0, 44.8]], "symbols": "Al Al N N In In N N Al Al N N In In N N Al Al N N In In N N Al Al N N In In N N Al Al N N In In N N Al Al N N In In N N Al Ti N Ti Al Ti N Ti Al Ti N Ti Al Ti N Ti Al Ti N Ti Al Ti N Ti Al Ti N Ti Al Ti N Ti", "substrate_atoms": 48, "positions_from_the_learned_potential_A": [[2.76, 3.59, 6.93], [0.07, 2.18, 6.93], [4.51, 3.67, 6.62], [1.82, 2.1, 6.62], [5.34, 4.79, 8.2], [2.66, 0.98, 8.2], [2.15, 4.67, 8.33], [4.83, 1.09, 8.33], [2.7, 3.79, 9.96], [0.02, 1.97, 9.96], [4.59, 3.68, 9.91], [1.9, 2.08, 9.91], [0.0, 4.75, 11.57], [2.69, 1.01, 11.57], [2.19, 4.67, 11.57], [4.87, 1.09, 11.57], [2.7, 3.81, 13.22], [0.01, 1.96, 13.22], [4.57, 3.65, 13.22], [1.89, 2.11, 13.22], [0.0, 4.75, 14.86], [2.69, 1.01, 14.86], [2.19, 4.67, 14.86], [4.87, 1.09, 14.86], [2.7, 3.81, 16.51], [0.01, 1.96, 16.51], [4.57, 3.65, 16.51], [1.89, 2.11, 16.51], [0.0, 4.75, 18.15], [2.69, 1.01, 18.15], [2.19, 4.67, 18.15], [4.87, 1.09, 18.15], [2.7, 3.81, 19.79], [0.01, 1.96, 19.79], [4.57, 3.65, 19.79], [1.89, 2.11, 19.79], [5.36, 4.74, 21.43], [2.68, 0.99, 21.41], [2.17, 4.65, 21.46], [4.86, 1.08, 21.41], [2.66, 3.79, 23.11], [0.03, 1.97, 23.0], [4.55, 3.62, 23.11], [1.88, 2.07, 23.1], [5.28, 4.95, 24.64], [2.94, 1.02, 24.64], [2.15, 4.63, 24.77], [0.14, 2.35, 25.84], [0.16, 2.24, 38.18], [4.58, 3.68, 35.96], [3.68, 2.24, 34.8], [0.09, 2.24, 33.64], [4.53, 3.68, 31.44], [0.09, 2.24, 29.28], [3.68, 2.22, 28.09], [4.66, 3.61, 27.03], [0.16, 5.12, 38.18], [4.58, 0.8, 35.96], [3.68, 5.12, 34.8], [0.09, 5.12, 33.64], [4.53, 0.8, 31.44], [0.09, 5.14, 29.23], [3.66, 5.13, 28.05], [4.61, 0.86, 26.87], [2.85, 3.68, 38.18], [1.89, 5.12, 35.96], [0.99, 3.68, 34.8], [2.77, 3.68, 33.64], [1.85, 5.12, 31.44], [2.77, 3.69, 29.2], [1.01, 3.7, 28.09], [1.97, 5.08, 26.67], [2.85, 0.8, 38.18], [1.89, 2.24, 35.96], [0.99, 0.8, 34.8], [2.77, 0.8, 33.64], [1.85, 2.24, 31.44], [2.77, 0.79, 29.21], [1.0, 0.79, 28.07], [1.73, 2.21, 26.92]], "relaxed_positions_A": [[2.76, 3.59, 6.93], [0.07, 2.18, 6.93], [4.51, 3.67, 6.62], [1.82, 2.1, 6.62], [5.34, 4.79, 8.2], [2.66, 0.98, 8.2], [2.15, 4.67, 8.33], [4.83, 1.09, 8.33], [2.7, 3.79, 9.96], [0.02, 1.97, 9.96], [4.59, 3.68, 9.91], [1.9, 2.08, 9.91], [0.0, 4.75, 11.57], [2.69, 1.01, 11.57], [2.19, 4.67, 11.57], [4.87, 1.09, 11.57], [2.7, 3.81, 13.22], [0.01, 1.96, 13.22], [4.57, 3.65, 13.22], [1.89, 2.11, 13.22], [0.0, 4.75, 14.86], [2.69, 1.01, 14.86], [2.19, 4.67, 14.86], [4.87, 1.09, 14.86], [2.7, 3.81, 16.51], [0.01, 1.96, 16.51], [4.57, 3.65, 16.51], [1.89, 2.11, 16.51], [0.0, 4.75, 18.15], [2.69, 1.01, 18.15], [2.19, 4.67, 18.15], [4.87, 1.09, 18.15], [2.7, 3.81, 19.79], [0.01, 1.96, 19.79], [4.57, 3.65, 19.79], [1.89, 2.11, 19.79], [5.35, 4.73, 21.46], [2.67, 1.01, 21.44], [2.17, 4.66, 21.45], [4.86, 1.08, 21.39], [2.64, 3.82, 23.13], [0.01, 1.95, 23.02], [4.53, 3.61, 23.13], [1.87, 2.09, 23.11], [5.26, 4.96, 24.66], [2.97, 1.09, 24.66], [2.11, 4.73, 24.74], [0.21, 2.25, 25.91], [0.15, 2.17, 38.25], [4.56, 3.61, 36.02], [3.66, 2.17, 34.86], [0.07, 2.17, 33.7], [4.52, 3.61, 31.5], [0.11, 2.17, 29.33], [3.7, 2.16, 28.16], [4.62, 3.53, 27.02], [0.15, 5.05, 38.25], [4.56, 0.73, 36.02], [3.66, 5.05, 34.86], [0.07, 5.05, 33.7], [4.52, 0.73, 31.5], [0.1, 5.07, 29.27], [3.67, 5.05, 28.08], [4.61, 0.8, 26.97], [2.83, 3.61, 38.25], [1.88, 5.05, 36.02], [0.98, 3.61, 34.86], [2.76, 3.61, 33.7], [1.84, 5.05, 31.5], [2.79, 3.63, 29.27], [0.99, 3.64, 28.13], [1.98, 5.01, 26.7], [2.83, 0.73, 38.25], [1.88, 2.17, 36.02], [0.98, 0.73, 34.86], [2.76, 0.73, 33.7], [1.84, 2.17, 31.5], [2.78, 0.71, 29.24], [1.01, 0.71, 28.11], [1.75, 2.17, 27.0]], "largest_force_eV_per_A": 0.055}, "notes_on_the_results": {"warnings": ["The Fermi level has reached r²SCAN's own conduction band, whose carriers hold it back, so the barriers are less sure. The edges are read just behind the relaxed atoms.", "The joined cell has rearranged, moving an atom of N in AlInN₂ by 1.8 Å, and another search could end elsewhere.", "The crystals have begun to react or mix, and the values include that. These atoms have lost at least half of their shortest bonds to their own crystal, and are bonded to the other: 1 N of AlInN₂ (from In to Ti)."]}, "run_times": ["structure search with the learned potential PET-MAD and D3 (80 atoms): 196 s on 16 vCPUs (AMD EPYC).", "r²SCAN+rVV10 potentials and edges of a bulk crystal in our DFT code (8 atoms): 5 s on 16 vCPUs (AMD EPYC).", "HSE06 band edges of a bulk crystal in our DFT code (8 atoms): 9 s on 16 vCPUs (AMD EPYC).", "r²SCAN+rVV10 relaxation of a slab in our DFT code, 5 runs (32 to 80 atoms): 21 to 183 s each on 16 vCPUs (AMD EPYC).", "r²SCAN+rVV10 single point of a slab in our DFT code, 5 runs (32 to 80 atoms): 24 to 106 s each on 16 vCPUs (AMD EPYC, Intel Xeon)."]}